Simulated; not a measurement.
{"formula": "Fr3Hg2F9", "space_group": "P-3m1", "property": "Bader charges", "method": {"name": "r²SCAN, with Bader's analysis of the density", "program": "our DFT code", "known_error": "In our tests on over 100 crystals, our DFT code's and VASP's mean charges of an element differed by 0.01 e in the median, and by about 0.3 e at most, in perchlorates, where our DFT code's match a calculation with all the electrons."}, "notes": ["A Bader charge is not an oxidation state: in a salt it's usually smaller, and in an alloy it also counts how the atoms share the space.", "Our own script averages the atoms' charges, and gives any maximum of the density on a bond between two like atoms of a non-metal or metalloid to those atoms.", "The values leave out spin–orbit coupling.", "The remaining notes are on the crystal's structure and ground state.", "Nearly all the compounds of Fr from which the hull is built are copies of like elements' compounds, so a missing competing phase is likelier than usual.", "r²SCAN can choose the wrong magnetic order, or give one to a crystal that really has none."], "caution": "The crystal's structure or ground state is in some doubt; see the notes after the results.", "structure": {"cell": {"a": 6.481, "c": 8.183}, "sites": [["Fr", "1a", 0, 0, 0], ["Fr", "2d", "1/3", "2/3", 0.3649], ["Hg", "2d", "1/3", "2/3", 0.8504], ["F", "3e", 0.5, 0, 0], ["F", "6i", 0.1779, 0.8221, 0.7025]], "relaxed_in": "r²SCAN", "starting_structure": "a guess, made by putting other elements into another crystal's structure, with its cell estimated from like compounds, by learned potentials and a fit to DFT's volumes"}, "values": {"mean_charges_e": {"Fr": 0.95, "Hg": 1.54, "F": -0.66}, "mean_basin_volumes_Å3": {"Fr": 38.1, "Hg": 15.5, "F": 16.1}}, "ground_state": {"method": "r²SCAN", "program": "our DFT code", "energy_above_hull_meV_per_atom": 32, "magnetic_order": "antiferromagnetic"}, "notes_on_the_results": {"notes": ["The basins leave out 2% of the cell, where the density is under 0.001 electrons per bohr³.", "The remaining notes are on the crystal's structure and ground state.", "In its magnetic order, a distortion strains the crystal by up to 1.2% and shifts atoms by up to 0.02 Å, which is averaged out in the structure that is given.", "The ground state's band edges weren't searched for again with spin–orbit coupling, so its gap with that may be too wide.", "In r²SCAN, a gap as narrow as this crystal's is often half the real one, or less."]}, "run_times": {"this_property": ["Our DFT code, r²SCAN single point with Bader charges (28 atoms, 192 k-points, spin-polarised): 2.2 min on 16 vCPUs (Intel Xeon)."]}}